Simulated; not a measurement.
{"series": "O replaced by S, on bare amorphous InGaZnO₄", "what_changes": "the coverage", "about": "These values are gathered from the members' own records, and the series may have further members that aren't given here. A pair of members is compared in the methods that have both. The methods disagree on it if two put it in opposite orders, each by more than any stated margin, and it's otherwise too close to tell if one is within that margin. Signs are counted likewise. A percentage is null where the mean size is within the margin. Agreement between methods doesn't show that they're right.", "quantities": [{"quantity": "the mean energy of O(surface) + H₂S(g) → S(surface) + H₂O(g), in eV", "methods_and_checks": ["r²SCAN+rVV10, on the lowest structures that a search on learned potentials and DFT's relaxations found. A mean or a change counts from the starting surface. RPBE, rev-vdW-DF2 and HSE06 are single points on the r²SCAN+rVV10 structures and lattice, and of those only rev-vdW-DF2 has dispersion. The cell keeps the untreated lattice, so a modified layer can be strained. Energies have no zero-point, thermal or spin–orbit terms, and none is a barrier. These values haven't been checked against measurements."], "members": [{"member": "0.9 per nm²", "note": "The added atoms lie on the surface, and break none of its back bonds.", "r²SCAN+rVV10": -1.44, "RPBE": -1.37, "rev-vdW-DF2": -1.37, "HSE06": -1.49}, {"member": "1.7 per nm²", "note": "The added atoms lie on the surface, and break none of its back bonds.", "r²SCAN+rVV10": -1.39, "RPBE": -1.29, "rev-vdW-DF2": -1.32, "HSE06": -1.43}, {"member": "3.4 per nm²", "note": "The added atoms lie on the surface, and break none of its back bonds.", "r²SCAN+rVV10": -1.21, "RPBE": -1.11, "rev-vdW-DF2": -1.16, "HSE06": -1.26}, {"member": "6.0 per nm²", "note": "Back bonds broken in the cell, besides those of the atoms that were exchanged: 1. Added atoms that lie beneath a neighbour: 1. Atoms other than H, N, O, S and halogens that lie over 1.2 Å from the starting places that they best match: 2 Zn (up to 4.9 Å). New bonds among the surface's own atoms: 2 Zn–O.", "r²SCAN+rVV10": -1.05, "RPBE": -0.98, "rev-vdW-DF2": -1.03, "HSE06": -1.1}, {"member": "7.7 per nm²", "note": "Back bonds broken in the cell, besides those of the atoms that were exchanged: 5. Added atoms that lie beneath a neighbour: 2. Atoms other than H, N, O, S and halogens that lie over 1.2 Å from the starting places that they best match: 3 Ga (up to 2.6 Å; 1 lifted by over 1.5 Å, and at most 1.8) and 3 Zn (up to 3.6 Å; 1 lifted by over 1.5 Å, and at most 1.6). New bonds among the surface's own atoms: 3 Zn–O and 2 Ga–O. Its own record lists a doubt.", "r²SCAN+rVV10": -0.99, "RPBE": -0.96, "rev-vdW-DF2": -1.0, "HSE06": -1.05}, {"member": "12.0 per nm²", "note": "Back bonds broken in the cell, besides those of the atoms that were exchanged: 2. Added atoms that lie beneath a neighbour: 7. Atoms other than H, N, O, S and halogens that lie over 1.2 Å from the starting places that they best match: 2 Ga (up to 2.5 Å), 1 In (up to 1.6 Å) and 3 Zn (up to 2.5 Å; 2 lifted by over 1.5 Å, and at most 2.2). New bonds among the surface's own atoms: 3 In–O and 1 Ga–O. Its own record lists a doubt.", "r²SCAN+rVV10": -0.81, "RPBE": -0.75, "rev-vdW-DF2": -0.83, "HSE06": -0.85}], "agreement": {"margin": 0.03, "all methods": {"on_each_member's_sign": {"agree": 6, "disagree": 0}, "on_each_pair's_order": {"agree": 14, "disagree": 0, "too_close_to_tell": 1}}, "RPBE against r²SCAN+rVV10": {"on_each_member's_sign": {"agree": 6, "disagree": 0}, "on_each_pair's_order": {"agree": 14, "disagree": 0, "too_close_to_tell": 1}, "mean_difference": 0.0717, "mean_absolute_difference_as_percent_of_the_mean_size": 6.2, "mean_absolute_difference_in_changes_between_members_as_percent_of_their_mean_size": 10.4}, "rev-vdW-DF2 against r²SCAN+rVV10": {"on_each_member's_sign": {"agree": 6, "disagree": 0}, "on_each_pair's_order": {"agree": 14, "disagree": 0, "too_close_to_tell": 1}, "mean_difference": 0.03, "mean_absolute_difference_as_percent_of_the_mean_size": 3.5, "mean_absolute_difference_in_changes_between_members_as_percent_of_their_mean_size": 16.0}, "HSE06 against r²SCAN+rVV10": {"on_each_member's_sign": {"agree": 6, "disagree": 0}, "on_each_pair's_order": {"agree": 15, "disagree": 0}, "mean_difference": -0.0483, "mean_absolute_difference_as_percent_of_the_mean_size": 4.2, "mean_absolute_difference_in_changes_between_members_as_percent_of_their_mean_size": 2.9}}}, {"quantity": "the rise of the vacuum level over the slab's inside, in eV", "methods_and_checks": [{"for": ["0.9 per nm²", "1.7 per nm²", "3.4 per nm²"], "about": "r²SCAN+rVV10, on the lowest structures that a search on learned potentials and DFT's relaxations found. A mean or a change counts from the starting surface. RPBE, rev-vdW-DF2 and HSE06 are single points on the r²SCAN+rVV10 structures and lattice, and of those only rev-vdW-DF2 has dispersion. The cell keeps the untreated lattice, so a modified layer can be strained. Energies have no zero-point, thermal or spin–orbit terms, and none is a barrier. These values haven't been checked against measurements."}, {"for": ["6.0 per nm²", "7.7 per nm²", "12.0 per nm²"], "about": "r²SCAN+rVV10, on the lowest structures that a search on learned potentials and DFT's relaxations found. A mean or a change counts from the starting surface. RPBE, rev-vdW-DF2 and HSE06 are single points on the r²SCAN+rVV10 structures and lattice, and of those only rev-vdW-DF2 has dispersion. The cell keeps the untreated lattice, so a modified layer can be strained. Energies have no zero-point, thermal or spin–orbit terms, and none is a barrier. These values haven't been checked against measurements. A rebuilt layer's shift of levels depends on the structure that its search ended in, which all the methods share. In 76 such layers a second search moved it by a mean 22% (0.24 eV) in r²SCAN+rVV10, and by up to 2 eV, with a change of sign. It moved 78 plain overlayers' shifts by a mean 4%, and seven of those by 0.05 to 0.5 eV."}], "members": [{"member": "0.9 per nm²", "r²SCAN+rVV10": 0.09, "RPBE": 0.09, "rev-vdW-DF2": 0.07, "HSE06": 0.1}, {"member": "1.7 per nm²", "r²SCAN+rVV10": 0.09, "RPBE": 0.1, "rev-vdW-DF2": 0.04, "HSE06": 0.1}, {"member": "3.4 per nm²", "r²SCAN+rVV10": 0.14, "RPBE": 0.17, "rev-vdW-DF2": 0.05, "HSE06": 0.15}, {"member": "6.0 per nm²", "r²SCAN+rVV10": -0.06, "RPBE": -0.03, "rev-vdW-DF2": -0.16, "HSE06": -0.07}, {"member": "7.7 per nm²", "note": "Its own record lists a doubt.", "r²SCAN+rVV10": 0.55, "RPBE": 0.55, "rev-vdW-DF2": 0.4, "HSE06": 0.57}, {"member": "12.0 per nm²", "note": "Its own record lists a doubt.", "r²SCAN+rVV10": 0.36, "RPBE": 0.37, "rev-vdW-DF2": 0.23, "HSE06": 0.38}], "agreement": {"margin": 0.03, "all methods": {"on_each_member's_sign": {"agree": 5, "disagree": 0, "too_close_to_tell": 1}, "on_each_pair's_order": {"agree": 12, "disagree": 0, "too_close_to_tell": 3}}, "RPBE against r²SCAN+rVV10": {"on_each_member's_sign": {"agree": 5, "disagree": 0, "too_close_to_tell": 1}, "on_each_pair's_order": {"agree": 14, "disagree": 0, "too_close_to_tell": 1}, "mean_difference": 0.0133, "mean_absolute_difference_as_percent_of_the_mean_size": 6.2, "mean_absolute_difference_in_changes_between_members_as_percent_of_their_mean_size": 6.1}, "rev-vdW-DF2 against r²SCAN+rVV10": {"on_each_member's_sign": {"agree": 6, "disagree": 0}, "on_each_pair's_order": {"agree": 12, "disagree": 0, "too_close_to_tell": 3}, "mean_difference": -0.09, "mean_absolute_difference_as_percent_of_the_mean_size": 41.9, "mean_absolute_difference_in_changes_between_members_as_percent_of_their_mean_size": 23.0}, "HSE06 against r²SCAN+rVV10": {"on_each_member's_sign": {"agree": 6, "disagree": 0}, "on_each_pair's_order": {"agree": 14, "disagree": 0, "too_close_to_tell": 1}, "mean_difference": 0.01, "mean_absolute_difference_as_percent_of_the_mean_size": 6.2, "mean_absolute_difference_in_changes_between_members_as_percent_of_their_mean_size": 4.6}}}]}